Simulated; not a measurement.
{"property": "nucleation of a metal on a surface: a small cluster, flat against heaped", "metal": "Ru", "atoms": 2, "substrate": "bare TaC(100)", "series": ["Ru clusters on bare TaC(100), by the number of atoms", "Clusters of 2 atoms on bare TaC(100), by the metal", "Clusters of 2 Ru atoms, by the substrate"], "slab": "The slab was cut from the bulk crystal, with 4 atomic layers. The lowest 2 are held at the bulk's places. Its cell has 104 atoms. ", "method": "Plane-wave PAW DFT, with a dipole correction, a 3×3 k-mesh and 0.15 eV of Gaussian smearing, from which the energies are extrapolated to none. r²SCAN+rVV10 (cutoff 450 eV) chose the structures. RPBE (420 eV) and PBEsol (420 eV) relaxed those again wherever they give a value, with no wider search. All are on r²SCAN+rVV10's lattice. In the DFT code each final energy had a search for lower electronic states with collinear spins, which doesn't try every magnetic order. There is no spin–orbit, zero-point or thermal term, and no vibrations were calculated. The free atom is in each method's lowest state, which needn't be the real atom's.", "search": "The learned potentials PET-MAD-S v1.6.0 and PET-OMat-S v1.0.0 (with D3) and a third one relaxed 350 random, grown and altered starts, and any that split or came within 4.3 Å of its periodic image was dropped. r²SCAN+rVV10 at 450 eV on a 2×2 k-mesh shifted off Γ began to relax 11 of their low structures, and went on with 3, of which 3 had the full settings. A potential also chose some of the relaxations' steps, but every structure here ends on DFT's own forces (at most 0.06 eV/Å, or 0.08 in the other relaxed methods).", "definitions": "A cluster is heaped if an atom sits on top of others, or stands over 1.2 Å above one and clearly further from the slab, so an upright one counts. Any other is called flat, and can be tilted, puckered or even three-dimensional. Either may be a saddle. One under which a bond of the slab has parted counts apart, as reacted. Reactions, alloying and defects weren't searched for. But for their difference, the energies are of the lower of flat and heaped, and a positive binding is a gain.", "known_errors": "This method missed our own marks against measurements. In r²SCAN+rVV10, dimers' binding on metals had a median error of 47% (0.09 eV; always guessing the measured median gives 34%), too strong in 6 of 14, with the right sign in 10 of 11 changes over 0.1 eV. Lone atoms' binding, nearly all on metals, had a median error of 26% (0.53 eV; always guessing the measured median gives 15%), too strong in 21 of 26, with the right sign in 48 of 62 changes over 0.1 eV. Whether the flat cluster of six is the lower gave the observed wetting in 50 of 59 pairs, and wrongly said 'wets' in 9 and 'does not wet' in 0, while guessing that metals alone are wetted gets 50. No nitride, silica or passivated face was among these. A search of twice the effort from another seed, on 25 random pairs of this sort, ended over 0.1 eV lower for 8 of 129 structures and as much higher for 1 (by at most 1.2 eV, or 11% of that one's binding against free atoms). It found 6 forms that the first hadn't, and missed 3. With a denser mesh (and a metal one layer thicker) or a wider sheet, the binding per atom of 12 clusters of four against free atoms moved by at most 0.09 eV (2%). Heaped less flat moved by at most 0.11 eV (10% of its mean size), but for one case whose new search missed the lowest heap, by 2.0 eV.", "energies_eV": {"heaped less flat, for the whole cluster (positive if flat is lower)": {"r²SCAN+rVV10": 3.44, "RPBE": 3.06, "PBEsol": 3.81}, "binding per atom, against lone adatoms": {"r²SCAN+rVV10": 0.51, "RPBE": 0.4, "PBEsol": 0.5}, "binding of the last atom, against a lone adatom": {"r²SCAN+rVV10": 1.02, "RPBE": 0.8, "PBEsol": 1.0}, "energy per atom over the bulk metal": {"r²SCAN+rVV10": 1.55, "RPBE": 1.35, "PBEsol": 1.61}, "binding per atom, against free atoms": {"r²SCAN+rVV10": 5.12, "RPBE": 4.62, "PBEsol": 6.16}}, "agreement_on_the_sign": {"heaped less flat, for the whole cluster (positive if flat is lower)": "all 3 methods agree", "binding per atom, against lone adatoms": "all 3 methods agree"}, "structures_in_r²SCAN+rVV10": {"surface_cell_ang": [[11.35, 0.0], [0.0, 11.35]], "flat": {"shape": "a line", "raised_atoms": 0, "distances_between_neighbours_ang": [2.54], "each_atom's_nearest_in_the_slab_ang": ["C 1.88", "C 1.88"], "heights_over_the_clean_slab's_highest_atom_but_H_ang": [1.72, 1.72], "largest_move_of_a_slab_atom_but_H_ang": 0.18, "bader_charge_e": -0.64, "atoms'_Hirshfeld_moments_muB": [0.7, 0.7], "moment_of_the_cell_muB": 1.1, "work_function_eV": 3.65, "binding_within_the_cluster_lifted_off_and_frozen_eV": 2.29, "binding_of_that_frozen_cluster_to_the_slab_eV": 7.95, "distance_to_its_periodic_image_ang": 9.4, "atoms_from_its_middle_ang": ["Ru 0.71 1.05 0.00", "Ru -0.71 -1.05 0.00"], "nearest_slab_atoms_ang": ["C -0.89 -1.33 -1.85", "C 0.89 1.33 -1.85", "Ta 1.38 -0.93 -1.75", "Ta -1.38 0.93 -1.75", "Ta 3.11 1.77 -1.85", "Ta -3.11 -1.77 -1.85", "Ta -0.44 -3.56 -1.86", "Ta 0.44 3.56 -1.86"]}, "heaped": {"shape": "a line", "raised_atoms": 1, "distances_between_neighbours_ang": [2.25], "each_atom's_nearest_in_the_slab_ang": ["C 4.05", "C 2.18, C 2.20, Ta 2.48, Ta 2.49"], "heights_over_the_clean_slab's_highest_atom_but_H_ang": [3.88, 1.63], "largest_move_of_a_slab_atom_but_H_ang": 0.18, "bader_charge_e": -0.24, "atoms'_Hirshfeld_moments_muB": [2.6, 0.1], "moment_of_the_cell_muB": 2.7, "work_function_eV": 3.84, "binding_within_the_cluster_lifted_off_and_frozen_eV": 2.83, "binding_of_that_frozen_cluster_to_the_slab_eV": 3.98, "distance_to_its_periodic_image_ang": 11.4, "atoms_from_its_middle_ang": ["Ru -0.03 -0.04 1.12", "Ru 0.03 0.04 -1.12"], "nearest_slab_atoms_ang": ["C -0.82 -1.25 -2.66", "C 0.90 1.34 -2.67", "Ta -1.41 1.02 -2.89", "Ta 1.49 -0.93 -2.89"]}}, "lone_adatom": {"binding_against_the_free_atom_eV": {"r²SCAN+rVV10": 4.61, "RPBE": 4.22, "PBEsol": 5.66}, "in_r²SCAN+rVV10": {"each_atom's_nearest_in_the_slab_ang": ["C 1.85"], "heights_over_the_clean_slab's_highest_atom_but_H_ang": [1.67], "largest_move_of_a_slab_atom_but_H_ang": 0.18, "bader_charge_e": -0.41, "atoms'_Hirshfeld_moments_muB": [0.0], "moment_of_the_cell_muB": 0.0, "work_function_eV": 3.42}}, "free_atom's_unpaired_electrons": {"r²SCAN+rVV10": 4.0, "RPBE": 4.0, "PBEsol": 4.0}, "bulk_metal_cohesive_energy_eV": {"r²SCAN+rVV10": 6.67, "RPBE": 5.98, "PBEsol": 7.77}, "clean_slab_in_r²SCAN+rVV10": {"work_function_eV": 3.57}, "run_times": ["relaxations with a learned potential, and not DFT, 6 runs (105 to 106 atoms): 1 to 15 s each on one shared H100.", "search for a cluster's structures on the learned potential PET-MAD-S v1.6.0, 2 runs (105 to 106 atoms): 249 to 379 s each on 8 vCPUs (AMD EPYC, Intel Xeon).", "search for a cluster's structures on the learned potential PET-OMat-S v1.0.0, 2 runs (105 to 106 atoms): 139 to 344 s each on 8 vCPUs (AMD EPYC).", "r²SCAN+rVV10 points of a first look at a cluster, in the DFT code, 6 runs (105 to 106 atoms): 303 to 1,085 s each on 16 vCPUs (AMD EPYC, Intel Xeon).", "r²SCAN+rVV10 points of a first look at a cluster (first steps chosen on PET-MAD-S v1.6.0, corrected to them), in the DFT code, 5 runs (105 to 106 atoms): 303 to 887 s each on 16 vCPUs (AMD EPYC, Intel Xeon).", "r²SCAN+rVV10 points of a first look at a cluster (first steps chosen on PET-OMat-S v1.0.0, corrected to them), in the DFT code, 6 runs (105 to 106 atoms): 289 to 1,183 s each on 16 vCPUs (AMD EPYC, Intel Xeon).", "r²SCAN+rVV10 points that relax a cluster, with the search for lower states (first steps chosen on PET-MAD-S v1.6.0, corrected to them), in the DFT code, 2 runs (105 to 106 atoms): 728 to 1,057 s each on 32 vCPUs (AMD EPYC).", "r²SCAN+rVV10 points that relax a cluster, with the search for lower states, in the DFT code, 2 runs (106 atoms): 2,493 to 3,377 s each on 32 vCPUs (AMD EPYC, Intel Xeon).", "RPBE points that relax a cluster, with the search for lower states (first steps chosen on PET-MAD-S v1.6.0, corrected to them), in the DFT code (106 atoms): 479 s on 32 vCPUs (AMD EPYC).", "PBEsol points that relax a cluster, with the search for lower states (first steps chosen on PET-MAD-S v1.6.0, corrected to them), in the DFT code (106 atoms): 600 s on 32 vCPUs (AMD EPYC).", "r²SCAN+rVV10 single points of a cluster lifted off its slab, with the search for lower states, in the DFT code, 2 runs (2 atoms): 133 to 180 s each on 8 vCPUs (Intel Xeon).", "RPBE points that relax a cluster, with the search for lower states, in the DFT code (106 atoms): 2,249 s on 32 vCPUs (Intel Xeon).", "PBEsol points that relax a cluster, with the search for lower states, in the DFT code (106 atoms): 762 s on 32 vCPUs (Intel Xeon).", "r²SCAN+rVV10 relaxation of a clean slab (104 atoms): 1,177 s on 16 vCPUs (AMD EPYC).", "test of whether clusters break a slab's bonds, on the learned potential PET-MAD-S v1.6.0 (108 atoms): 371 s on 4 vCPUs (AMD EPYC).", "test of whether clusters break a slab's bonds, on the learned potential PET-OMat-S v1.0.0 (108 atoms): 260 s on 4 vCPUs (AMD EPYC).", "drawing of a cluster's random starts, 14 runs (105 to 110 atoms): 2 to 6 s each on 4 vCPUs (AMD EPYC).", "r²SCAN+rVV10 points that relax a cluster, with the search for lower states (first steps chosen on PET-OMat-S v1.0.0, corrected to them), in the DFT code (105 atoms): 897 s on 32 vCPUs (Intel Xeon).", "RPBE relaxation of a clean slab, 2 runs (104 atoms): 43 to 928 s each on 16 vCPUs (AMD EPYC, Intel Xeon).", "RPBE points that relax a cluster, with the search for lower states (first steps chosen on PET-OMat-S v1.0.0, corrected to them), in the DFT code (105 atoms): 294 s on 32 vCPUs (AMD EPYC).", "PBEsol relaxation of a clean slab, 2 runs (104 atoms): 40 to 689 s each on 16 vCPUs (AMD EPYC, Intel Xeon).", "PBEsol points that relax a cluster, with the search for lower states (first steps chosen on PET-OMat-S v1.0.0, corrected to them), in the DFT code (105 atoms): 269 s on 32 vCPUs (AMD EPYC).", "r²SCAN+rVV10 single point of a clean slab, with the search for lower states, in the DFT code (104 atoms): 771 s on 16 vCPUs (AMD EPYC).", "r²SCAN+rVV10 states of a free atom in the DFT code (1 atoms): 40 s on 8 vCPUs (AMD EPYC).", "r²SCAN+rVV10 relaxation of a bulk metal in the DFT code (2 atoms): 12 s on 8 vCPUs (AMD EPYC).", "RPBE single point of a clean slab, with the search for lower states, in the DFT code (104 atoms): 477 s on 16 vCPUs (AMD EPYC).", "RPBE states of a free atom in the DFT code (1 atoms): 16 s on 8 vCPUs (AMD EPYC).", "RPBE relaxation of a bulk metal in the DFT code (2 atoms): 8 s on 8 vCPUs (AMD EPYC).", "PBEsol single point of a clean slab, with the search for lower states, in the DFT code (104 atoms): 476 s on 16 vCPUs (AMD EPYC).", "PBEsol states of a free atom in the DFT code (1 atoms): 14 s on 8 vCPUs (AMD EPYC).", "PBEsol relaxation of a bulk metal in the DFT code (2 atoms): 8 s on 8 vCPUs (AMD EPYC)."]}